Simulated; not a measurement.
{"formula": "BaCm2Si3O10", "space_group": "P2_1/m", "property": "magnetic ground state among collinear orders", "method": {"name": "r²SCAN", "program": "dft", "known_error": "On compounds of Ce, Yb and the actinides in our tests, it told rightly whether a magnet has a net moment or is an antiferromagnet in 29 of 41, and gave moments to 30 of 43 that have no magnetic order."}, "notes": ["The moments are spins alone, and a site's is that within a sphere whose radius is about 0.4 of its atom's shortest bond.", "The values with spin–orbit coupling rest on a further run, with no atom moved and the spins started along c. All the others leave it out.", "Nearly all the compounds of Cm from which the hull is built are copies of like elements' compounds, so a missing competing phase is likelier than usual.", "The gap in r²SCAN is typically 20 to 30% too narrow, by our tests.", "With spin–orbit coupling a gap in r²SCAN is usually too narrow, so it needn't be nearer the real one than the gap without."], "caution": "Some of these results are doubtful; see the notes after them.", "values": {"magnetic_order": "antiferromagnetic", "kind_of_order_is_decided_in_this_method": true, "net_moment_μB_per_formula_unit": 0.0, "site_moments_μB": {"Cm": [6.33, -6.33]}, "with_spin_orbit": {"sizes_of_spin_moments_μB": {"Cm": 6.16}}, "without_it_on_the_same_k_points": {"sizes_of_spin_moments_μB": {"Cm": 6.33}}, "list_of_orders": [{"order": "the ground state's order (spins opposed in all of the Cm–Cm pairs at 3.65 Å, all at 3.80 Å, all at 5.37 Å and none at 5.49 Å)", "energy_meV_per_magnetic_atom": -8.8}, {"order": "spins opposed in all of the Cm–Cm pairs at 3.65 Å, all at 3.80 Å, all at 5.37 Å and all at 5.49 Å", "energy_meV_per_magnetic_atom": -8.8}, {"order": "spins opposed in all of the Cm–Cm pairs at 3.65 Å, all at 3.80 Å, none at 5.37 Å and none at 5.49 Å", "energy_meV_per_magnetic_atom": -8.8}, {"order": "spins opposed in all of the Cm–Cm pairs at 3.65 Å, all at 3.80 Å, none at 5.37 Å and all at 5.49 Å", "energy_meV_per_magnetic_atom": -8.8}, {"order": "parallel spins", "energy_meV_per_magnetic_atom": 0}]}, "structure": {"cell": {"a": 5.489, "b": 12.302, "c": 7.031, "beta": 106.37}, "sites": [["Ba", "2e", 0.2325, 0.25, 0.4845], ["Cm", "4f", 0.1651, 0.5955, 0.1913], ["Si", "2e", 0.4111, 0.25, 0.0098], ["Si", "4f", 0.304, 0.5669, 0.7162], ["O", "2e", 0.1227, 0.25, 0.8665], ["O", "2e", 0.6125, 0.25, 0.8811], ["O", "4f", 0.0998, 0.5588, 0.8458], ["O", "4f", 0.1744, 0.6298, 0.5117], ["O", "4f", 0.4155, 0.0509, 0.6859], ["O", "4f", 0.4492, 0.1428, 0.1561]], "relaxed_in": "r²SCAN", "starting_structure": "a guess, made by putting other elements into another crystal's structure, with its cell estimated from like compounds, by learned potentials and a fit to DFT's volumes"}, "ground_state": {"method": "r²SCAN", "program": "dft", "energy_above_hull_meV_per_atom": 14}, "notes_on_the_results": {"notes": ["By their coarse meshes of k-points, the list's energies can be several meV off.", "Spins are opposed in all of the Cm–Cm pairs at 3.65 Å and in all at 3.80 Å. The spins form alternating (010) layers, 2.4 to 3.8 Å apart.", "This is the lowest state found from 17 collinear starts. The list's distances and energies, per Cm, are from rougher runs with fewer k-points, on the structure relaxed from parallel spins. With the full k-points, and relaxed only where that promised a gain, this state lies 8.8 meV per Cm below parallel spins. Relaxing this order promised next to no gain, so its structure is the one to which the parallel start relaxed. The list leaves out further states, from −6.5 up."]}}